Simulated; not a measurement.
{"material": "Pnma GeS(100) on P-3m1 Ge₂Sb₂Te₅(0001)", "family": "junctions of semiconductors and insulators", "design": {"substrate": "Ge2Sb2Te5", "film": "GeS", "fit": 1}, "method": "One abrupt interface between two stoichiometric slabs in vacuum, at 0 K, with the film strained to the substrate. Indices are on the axes of each space group's standard setting. Each crystal was relaxed beforehand in r²SCAN+rVV10 in VASP. The learned potential PET-MAD ranked its faces and endings, and with D3 chose the arrangement, and but for magnetic metals and some other magnets set the film's thinning and inner displacements and each slab's far face, which DFT holds as they are. r²SCAN+rVV10 in our DFT code (PAW, 480 eV, dipole correction) relaxed up to 6 Å on each side of the interface, and the same atoms of each slab alone, for up to three pairs of endings. The values are those of the pair with the highest work of separation less the cost of its two cuts, which is the potential's less what the bare slabs gain in DFT. Band edges are those of the unstrained bulk crystals in HSE06, plus any spin–orbit shift from r²SCAN in VASP, lined up by the atoms' potentials in each slab's middle, and followed to the interface along any field there.", "check_against_measurements": {"summary": "The valence offsets were compared with published measurements on 103 pairs, whatever face was measured, and the conduction offsets on 40, many of them derived from measured gaps. They were 0.91 and 0.93 eV off (root mean square). Half of the valence offsets were within 0.38 eV, but 19 missed by over 1 eV, and the worst by 3.9 eV. Sorted afterwards, those with a face that is said to be made neutral by a partly filled plane, or with a warning of a field, did no better than predicting no change, and those with a gap of over 6 eV were about 1.2 eV off. The work and the dipole are unchecked. About a fifth of the library was added after this comparison: most of its magnets, ordered alloys and semimetals, every crystal of over 24 atoms, and those with Pr, Nd or a noble gas.", "properties": {"valence offset": {"bar": "missed, with a mean error in a change of 0.92 eV, against a bar of 0.35 and 1.76 for predicting no change", "least_change_taken_as_resolved": "0.95 eV"}, "conduction offset": {"bar": "missed, with a mean error in a change of 0.70 eV, against a bar of 0.35 and 1.42 for predicting no change", "least_change_taken_as_resolved": "0.95 eV"}}}, "warnings": ["Spin–orbit coupling may close or invert Ge₂Sb₂Te₅'s gap, which these edges don't allow for, so they may be out by a few tenths of an eV.", "Ge₂Sb₂Te₅ is a small ordered cell, which stands for a crystal whose mixed atoms are usually disordered. Its gap and band edges may differ from a random one's by a few tenths of an eV.", "Nothing tests how far the two crystals would react in time, or whether this interface could be grown. Other faces, endings or oxygen contents can give very different values."], "substrate": {"formula": "Ge2Sb2Te5", "space_group": "P-3m1", "lattice_lengths_A": [4.243, 4.243, 17.33], "face": "(0001)", "cells_in_the_ending": 1, "outer_planes_before_relaxing": "Te, Sb at 1.7 Å", "on_the_relaxed_bare_face": "each element's outermost atom lies at a depth of 0.0 Å for Te, 1.7 Å for Sb and 5.4 Å for Ge", "hse06_gap_eV": 0.33, "r2scan_rvv10_gap_without_spin_orbit_coupling_eV": 0.37, "spin_orbit_coupling_included": true, "bare_ionisation_energy_eV": 4.69, "bare_electron_affinity_eV": 4.36}, "film": {"formula": "GeS", "space_group": "Pnma", "lattice_lengths_A": [10.519, 3.602, 4.409], "face": "(100)", "cells_in_the_ending": 1, "outer_planes_before_relaxing": "GeS, GeS at 2.5 Å", "on_the_relaxed_bare_face": "each element's outermost atom lies at a depth of 0.0 Å for Ge and 0.3 Å for S", "note": "The lattice lengths are the unstrained crystal's, and the bare levels the strained film's.", "hse06_gap_eV": 1.69, "r2scan_rvv10_gap_without_spin_orbit_coupling_eV": 1.3, "spin_orbit_coupling_included": true, "bare_ionisation_energy_eV": 5.1, "bare_electron_affinity_eV": 3.41}, "fit": "2 cells of GeS(100) on 2 of Ge₂Sb₂Te₅(0001), with [001] along [11-20], in 31.2 Å² and 76 atoms; the film is strained by +2.0% and −3.8% in the plane and +0.7% along its normal", "values": {"valence_offset_eV": -0.39, "conduction_offset_eV": 0.97, "work_of_separation_J_per_m2": 0.34, "shortest_distance_across_A": 3.59, "interface_dipole_eV": 0.02, "alignment": "straddling (type I), with the lower conduction edge in Ge₂Sb₂Te₅ and the higher valence edge in Ge₂Sb₂Te₅"}, "standard_errors": {}, "definitions": {"valence_offset_eV": "The film's valence edge less the substrate's.", "conduction_offset_eV": "The film's conduction edge less the substrate's.", "work_of_separation_J_per_m2": "The energy to part the interface into two relaxed slabs, with the film still strained.", "shortest_distance_across_A": "The shortest distance between an atom of the substrate and one of the film.", "interface_dipole_eV": "How far joining raises the film's levels against the substrate's, from where a common vacuum level puts them."}, "search": ["the learned potential PET-MAD, with D3's dispersion, relaxed 32 placings, and has a work of separation of 0.30 J/m² for this one", "Ge₂Sb₂Te₅ ends, before relaxing and in one cell of its face, in Te, Sb at 1.7 Å", "GeS ends, before relaxing and in one cell of its face, in GeS, GeS at 2.5 Å"], "other_endings": [], "bonding": "shortest distance across 3.59 Å (S–Te, the film's atom first); contacts within 1.17 times their covalent radii and 0.7 Å of both atoms' shortest: none", "structure": {"cell_A": [[4.243, 0.0, 0.0], [0.0, 7.35, 0.0], [0.0, 0.0, 72.0]], "symbols": "Te Sb Te Ge Te Ge Te Sb Te Te Sb Te Ge Te Ge Te Sb Te Te Sb Te Ge Te Ge Te Sb Te Te Sb Te Ge Te Ge Te Sb Te Ge S S Ge Ge S S Ge Ge S S Ge Ge S S Ge Ge S S Ge Ge S S Ge Ge S S Ge Ge S S Ge Ge S S Ge Ge S S Ge", "substrate_atoms": 36, "positions_from_the_learned_potential_A": [[2.12, 1.23, 6.59], [0.01, 0.0, 8.3], [0.0, 2.45, 10.31], [2.12, 1.22, 11.97], [0.0, 0.0, 13.69], [4.24, 2.45, 15.41], [2.12, 1.22, 17.07], [0.0, 0.0, 19.1], [4.24, 2.45, 20.8], [2.12, 1.22, 23.91], [0.0, 0.0, 25.62], [4.24, 2.45, 27.64], [2.12, 1.22, 29.3], [0.0, 0.0, 31.02], [4.24, 2.45, 32.74], [2.13, 1.23, 34.41], [4.23, 7.34, 36.42], [4.22, 2.46, 38.11], [0.0, 4.9, 6.59], [2.13, 3.68, 8.3], [2.12, 6.13, 10.31], [0.0, 4.9, 11.97], [2.12, 3.67, 13.69], [2.12, 6.12, 15.41], [0.0, 4.9, 17.07], [2.12, 3.67, 19.1], [2.12, 6.12, 20.8], [0.0, 4.9, 23.91], [2.12, 3.67, 25.62], [2.12, 6.12, 27.64], [0.0, 4.9, 29.3], [2.12, 3.67, 31.02], [2.12, 6.12, 32.74], [4.24, 4.9, 34.4], [2.13, 3.67, 36.41], [2.13, 6.12, 38.12], [0.77, 2.28, 65.41], [2.36, 0.44, 65.12], [0.25, 2.28, 63.06], [2.9, 0.45, 62.78], [1.98, 2.26, 60.03], [0.4, 0.43, 59.75], [2.52, 2.27, 57.65], [4.11, 0.43, 57.37], [0.87, 2.31, 54.73], [2.46, 0.47, 54.45], [0.34, 2.31, 52.35], [3.0, 0.48, 52.07], [1.98, 2.26, 49.44], [0.4, 0.43, 49.15], [2.52, 2.27, 47.06], [4.11, 0.43, 46.78], [0.8, 2.28, 44.05], [2.38, 0.44, 43.76], [0.28, 2.27, 41.71], [2.91, 0.45, 41.39], [0.77, 5.95, 65.41], [2.36, 4.12, 65.12], [0.25, 5.95, 63.06], [2.9, 4.12, 62.78], [1.98, 5.94, 60.03], [0.4, 4.11, 59.75], [2.52, 5.94, 57.65], [4.11, 4.1, 57.37], [0.87, 5.99, 54.73], [2.46, 4.15, 54.45], [0.34, 5.99, 52.35], [3.0, 4.16, 52.07], [1.98, 5.94, 49.44], [0.4, 4.11, 49.15], [2.52, 5.94, 47.06], [4.11, 4.1, 46.78], [0.78, 5.95, 44.01], [2.38, 4.12, 43.75], [0.27, 5.95, 41.65], [2.91, 4.1, 41.38]], "relaxed_positions_A": [[2.12, 1.23, 6.59], [0.01, 0.0, 8.3], [0.0, 2.45, 10.31], [2.12, 1.22, 11.97], [0.0, 0.0, 13.69], [4.24, 2.45, 15.41], [2.12, 1.22, 17.07], [0.0, 0.0, 19.1], [4.24, 2.45, 20.8], [2.12, 1.22, 23.91], [0.0, 0.0, 25.62], [4.24, 2.45, 27.64], [2.12, 1.22, 29.3], [0.0, 0.0, 31.02], [4.24, 2.45, 32.74], [2.13, 1.22, 34.43], [4.23, 7.36, 36.44], [4.23, 2.46, 38.14], [0.0, 4.9, 6.59], [2.13, 3.68, 8.3], [2.12, 6.13, 10.31], [0.0, 4.9, 11.97], [2.12, 3.67, 13.69], [2.12, 6.12, 15.41], [0.0, 4.9, 17.07], [2.12, 3.67, 19.1], [2.12, 6.12, 20.8], [0.0, 4.9, 23.91], [2.12, 3.67, 25.62], [2.12, 6.12, 27.64], [0.0, 4.9, 29.3], [2.12, 3.67, 31.02], [2.12, 6.12, 32.74], [4.23, 4.9, 34.42], [2.13, 3.69, 36.43], [2.12, 6.12, 38.16], [0.74, 2.29, 65.34], [2.34, 0.46, 65.06], [0.23, 2.29, 62.99], [2.88, 0.46, 62.72], [1.95, 2.28, 59.96], [0.37, 0.44, 59.68], [2.49, 2.28, 57.59], [4.08, 0.44, 57.31], [0.85, 2.33, 54.66], [2.43, 0.48, 54.38], [0.31, 2.33, 52.29], [2.97, 0.49, 52.01], [1.95, 2.28, 49.37], [0.37, 0.44, 49.09], [2.49, 2.28, 47.0], [4.08, 0.44, 46.71], [0.81, 2.28, 44.06], [2.39, 0.44, 43.74], [0.28, 2.28, 41.71], [2.92, 0.46, 41.39], [0.74, 5.97, 65.34], [2.34, 4.13, 65.06], [0.23, 5.97, 62.99], [2.88, 4.13, 62.72], [1.95, 5.95, 59.96], [0.37, 4.12, 59.68], [2.49, 5.96, 57.59], [4.08, 4.12, 57.31], [0.85, 6.0, 54.66], [2.43, 4.16, 54.38], [0.31, 6.0, 52.29], [2.97, 4.17, 52.01], [1.95, 5.95, 49.37], [0.37, 4.12, 49.09], [2.49, 5.96, 47.0], [4.08, 4.12, 46.71], [0.79, 5.95, 44.0], [2.39, 4.12, 43.73], [0.26, 5.96, 41.64], [2.92, 4.1, 41.38]], "largest_force_eV_per_A": 0.019}, "run_times": ["structure search with the learned potential PET-MAD and D3 (76 atoms): 107 s on 16 vCPUs (AMD EPYC).", "r²SCAN+rVV10 potentials and edges of a bulk crystal in our DFT code, 2 runs (8 to 9 atoms): 6 to 9 s each on 16 vCPUs (AMD EPYC, Intel Xeon).", "HSE06 band edges of a bulk crystal in our DFT code, 2 runs (8 to 9 atoms): 6 to 17 s each on 16 vCPUs (AMD EPYC).", "r²SCAN+rVV10 relaxation of a slab in our DFT code, 3 runs (36 to 76 atoms): 42 to 120 s each on 16 vCPUs (Intel Xeon).", "r²SCAN+rVV10 single point of a slab in our DFT code, 3 runs (36 to 76 atoms): 38 to 212 s each on 16 vCPUs (AMD EPYC, Intel Xeon)."]}